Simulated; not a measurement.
{"material": "amorphous Si₅₀La₄₁Ti₉ oxynitride with 33% N", "family": "silicate, aluminate and oxynitride glasses", "design": {"Al": 0, "Mg": 0, "Sr": 0, "La": 41, "Y": 0, "Sc": 0, "Ta": 0, "Ti": 9, "nitrogen": 33}, "nominal_atomic_percent": {"Si": 19.68, "La": 16.14, "Ti": 3.54, "O": 40.63, "N": 20.01}, "method": "One small cell of this glass, which a learned potential quenched from the melt. r²SCAN in the DFT code relaxed the atoms without spin, in a cell whose volume the potential had set, and HSE06 was run on the result. A gap lies between a cell's highest filled and lowest empty levels at Γ, so tail and defect states count. The formation energy is from the elements' crystals and O₂ and N₂ molecules, with no correction. The quench is many orders of magnitude faster than any real melt's, and the glass has no hydrogen or pores, so a deposited film may be denser or lighter. This composition may crystallise, unmix or lose nitrogen when it is really melted.", "check_against_measurements": "None of these values has been checked against measurements.", "atoms_in_the_cell": {"La": 14, "N": 16, "O": 33, "Si": 15, "Ti": 3}, "shows_crystalline_order": false, "formation_energy_ev_per_atom": -2.661, "r2scan_gap_ev": 2.559, "hse06_gap_ev": 3.603, "relaxation": {"converged": true, "steps": 9, "energy_change_ev": -0.237, "largest_force_left_ev_per_angstrom": 0.056}, "structure_from_the_learned_potential": {"cubic_cell_side_angstrom": 10.497, "positions_angstrom": {"La": [[5.362, 9.477, 5.837], [7.412, 6.529, 9.894], [4.046, 1.117, 2.038], [9.661, 8.506, 7.715], [5.655, 4.751, 2.666], [5.061, 3.092, 8.94], [2.116, 4.487, 3.156], [1.251, 0.667, 4.313], [7.962, 1.141, 3.215], [0.569, 5.019, 9.663], [1.828, 0.934, 8.452], [3.129, 7.984, 2.674], [10.393, 9.574, 1.096], [8.724, 1.985, 7.794]], "N": [[7.813, 0.954, 0.559], [4.054, 3.255, 3.694], [0.393, 4.452, 5.53], [2.993, 5.072, 6.57], [6.077, 9.268, 10.49], [2.691, 6.655, 9.309], [7.422, 3.293, 9.371], [8.078, 3.872, 6.176], [2.47, 2.363, 5.975], [9.099, 6.875, 5.413], [1.056, 6.773, 4.041], [0.176, 3.784, 1.288], [10.247, 9.208, 4.634], [4.0, 9.058, 8.124], [9.346, 4.714, 3.64], [5.812, 5.127, 5.481]], "O": [[3.04, 4.007, 9.799], [2.013, 10.064, 2.287], [6.717, 7.7, 4.91], [7.996, 3.372, 1.714], [8.868, 5.75, 1.065], [4.131, 0.725, 9.831], [0.947, 3.378, 7.92], [4.163, 0.748, 4.619], [9.594, 2.042, 4.876], [3.507, 5.595, 1.346], [6.771, 2.968, 4.034], [3.502, 8.784, 0.248], [1.2, 9.086, 9.392], [9.674, 6.536, 8.901], [1.305, 7.552, 0.989], [2.48, 9.021, 4.755], [5.341, 2.576, 6.22], [10.17, 1.172, 2.35], [7.599, 10.1, 5.051], [1.994, 2.223, 2.262], [4.354, 7.258, 6.194], [6.155, 7.088, 1.651], [1.332, 7.874, 6.686], [7.227, 0.232, 8.388], [5.669, 2.745, 0.897], [8.674, 9.08, 9.925], [5.204, 5.406, 9.718], [3.883, 6.005, 3.956], [10.369, 0.366, 7.601], [0.742, 1.333, 10.481], [5.225, 9.47, 2.636], [7.862, 9.032, 2.428], [7.258, 7.227, 7.608]], "Si": [[3.65, 5.478, 10.21], [4.519, 9.609, 9.685], [9.399, 3.64, 5.066], [0.606, 2.15, 1.384], [6.516, 3.586, 5.513], [1.101, 8.175, 5.024], [1.748, 3.863, 6.52], [7.285, 2.566, 0.395], [10.263, 5.875, 4.655], [6.336, 8.698, 1.708], [7.45, 10.216, 9.934], [2.135, 8.02, 10.179], [3.973, 2.323, 5.105], [4.189, 5.723, 5.552], [9.254, 4.462, 1.934]], "Ti": [[8.426, 8.596, 4.359], [3.049, 7.525, 7.521], [7.346, 6.365, 6.046]]}}, "structure_relaxed_by_dft": {"cubic_cell_side_angstrom": 10.497, "positions_angstrom": {"La": [[5.497, 9.403, 6.046], [7.376, 6.556, 9.856], [4.033, 1.151, 2.044], [9.646, 8.541, 7.688], [5.65, 4.725, 2.683], [5.092, 3.12, 8.884], [2.106, 4.511, 3.137], [1.266, 0.637, 4.334], [7.952, 1.147, 3.2], [0.453, 5.057, 9.668], [1.835, 0.986, 8.457], [3.166, 8.014, 2.683], [10.39, 9.586, 1.041], [8.725, 2.01, 7.77]], "N": [[7.765, 0.96, 0.529], [4.054, 3.172, 3.734], [0.411, 4.422, 5.495], [2.957, 5.161, 6.572], [6.1, 9.221, 10.463], [2.616, 6.608, 9.316], [7.415, 3.321, 9.378], [8.11, 3.896, 6.175], [2.536, 2.386, 6.09], [9.114, 6.879, 5.453], [1.071, 6.746, 4.039], [0.151, 3.781, 1.29], [10.242, 9.168, 4.621], [4.003, 8.947, 8.148], [9.326, 4.737, 3.627], [5.82, 5.13, 5.53]], "O": [[3.06, 3.949, 9.796], [2.103, 10.105, 2.316], [6.728, 7.689, 4.818], [7.979, 3.376, 1.711], [8.888, 5.742, 0.992], [4.142, 0.655, 9.785], [0.903, 3.44, 7.929], [4.254, 0.691, 4.803], [9.582, 2.036, 4.839], [3.49, 5.595, 1.324], [6.795, 2.963, 4.055], [3.515, 8.736, 0.26], [1.197, 9.085, 9.399], [9.565, 6.548, 8.847], [1.309, 7.596, 1.016], [2.45, 9.019, 4.756], [5.407, 2.596, 6.271], [10.158, 1.144, 2.341], [7.65, 10.076, 5.092], [1.959, 2.245, 2.309], [4.344, 7.268, 6.177], [6.158, 7.087, 1.662], [1.314, 7.84, 6.681], [7.197, 0.215, 8.346], [5.664, 2.758, 0.918], [8.671, 9.112, 9.895], [5.166, 5.449, 9.675], [3.909, 5.999, 3.949], [10.397, 0.406, 7.58], [0.751, 1.335, 0.018], [5.241, 9.509, 2.58], [7.874, 9.039, 2.413], [7.19, 7.39, 7.505]], "Si": [[3.619, 5.431, 10.194], [4.524, 9.544, 9.693], [9.403, 3.63, 5.039], [0.593, 2.158, 1.41], [6.551, 3.607, 5.531], [1.1, 8.142, 5.018], [1.755, 3.891, 6.552], [7.266, 2.58, 0.391], [10.265, 5.875, 4.656], [6.344, 8.689, 1.703], [7.428, 10.218, 9.904], [2.133, 8.01, 10.181], [4.021, 2.274, 5.184], [4.202, 5.732, 5.55], [9.23, 4.473, 1.919]], "Ti": [[8.425, 8.604, 4.339], [3.013, 7.416, 7.498], [7.35, 6.417, 6.003]]}}, "run_times": ["a learned potential's quench at 7 K/ps in LAMMPS, 4 melts to a run, 4 runs (399 to 401 atoms): 3,867 to 3,910 s each on 4 vCPUs (AMD EPYC).", "a learned potential's quench of 6 small cells in LAMMPS (79 atoms): 217 s on 4 vCPUs (AMD EPYC).", "r²SCAN relaxation, 6 runs (79 to 81 atoms): 48 to 224 s each on 16 vCPUs (AMD EPYC, Intel Xeon).", "r²SCAN single point, 6 runs (79 to 81 atoms): 7 to 12 s each on 16 vCPUs (AMD EPYC, Intel Xeon).", "HSE06 single point, 6 runs (79 to 81 atoms): 15 to 41 s each on 16 vCPUs (AMD EPYC, Intel Xeon)."]}